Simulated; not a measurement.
{"series": "Ordered monolayers: R = pentafluorophenyl; bare Al(111); 4.15 molecules per nm²", "what_changes": "the head", "about": "These values are gathered from the members' own records, and the series may have further members that aren't given here. A pair of members is compared in the methods that have both. The methods disagree on it if two put it in opposite orders, each by more than any stated margin, and it's otherwise too close to tell if one is within that margin. Signs are counted likewise. A percentage is null where the mean size is within the margin. Agreement between methods doesn't show that they're right.", "quantities": [{"quantity": "the energy of the equation, per molecule, in eV", "methods_and_checks": ["Plane-wave PAW DFT in VASP 6.6.1, at 0 K with no vibrations. rev-vdW-DF2 relaxed the structures, and r²SCAN+rVV10, optB88-vdW and BEEF-vdW are single points on those. This slab is thin: in single points with six more planes, three layers bound 0.05 to 0.14 eV (3 to 4%) more weakly, and their changes of work function were up to 0.1 eV (8%) more negative. These calculations missed our marks against measured monolayers, as their changes of work function are off by 69 to 87%, mostly too negative, and their energies are unchecked. A second, harder search of 55 random layers found a packing over 0.1 eV lower for 3 of them, by up to 0.3 eV (16%). It moved their changes of work function, which depend strongly on the packing, by about 0.14 eV (12%) on average, and by up to 1.6 eV."], "members": [{"member": "R–COOH → RCOO* + ½ H₂", "rev-vdW-DF2": -2.31, "r²SCAN+rVV10": -2.4, "optB88-vdW": -2.66, "BEEF-vdW": -2.14}, {"member": "R–PO(OH)₂ → RPO₃H* + ½ H₂", "rev-vdW-DF2": -2.79, "r²SCAN+rVV10": -2.89, "optB88-vdW": -3.18, "BEEF-vdW": -2.46}, {"member": "R–SH → RS* + ½ H₂", "rev-vdW-DF2": -1.32, "r²SCAN+rVV10": -1.38, "optB88-vdW": -1.54, "BEEF-vdW": -1.15}], "agreement": {"margin": 0.1, "all methods": {"on_each_member's_sign": {"agree": 3, "disagree": 0}, "on_each_pair's_order": {"agree": 3, "disagree": 0}}, "r²SCAN+rVV10 against rev-vdW-DF2": {"on_each_member's_sign": {"agree": 3, "disagree": 0}, "on_each_pair's_order": {"agree": 3, "disagree": 0}, "mean_difference": -0.0833, "mean_absolute_difference_as_percent_of_the_mean_size": 3.9, "mean_absolute_difference_in_changes_between_members_as_percent_of_their_mean_size": 2.7}, "optB88-vdW against rev-vdW-DF2": {"on_each_member's_sign": {"agree": 3, "disagree": 0}, "on_each_pair's_order": {"agree": 3, "disagree": 0}, "mean_difference": -0.32, "mean_absolute_difference_as_percent_of_the_mean_size": 15.0, "mean_absolute_difference_in_changes_between_members_as_percent_of_their_mean_size": 11.6}, "BEEF-vdW against rev-vdW-DF2": {"on_each_member's_sign": {"agree": 3, "disagree": 0}, "on_each_pair's_order": {"agree": 3, "disagree": 0}, "mean_difference": 0.223, "mean_absolute_difference_as_percent_of_the_mean_size": 10.4, "mean_absolute_difference_in_changes_between_members_as_percent_of_their_mean_size": 10.9}}}, {"quantity": "the change of work function, in eV", "methods_and_checks": ["Plane-wave PAW DFT in VASP 6.6.1, at 0 K with no vibrations. rev-vdW-DF2 relaxed the structures, and r²SCAN+rVV10, optB88-vdW and BEEF-vdW are single points on those. This slab is thin: in single points with six more planes, three layers bound 0.05 to 0.14 eV (3 to 4%) more weakly, and their changes of work function were up to 0.1 eV (8%) more negative. These calculations missed our marks against measured monolayers, as their changes of work function are off by 69 to 87%, mostly too negative, and their energies are unchecked. A second, harder search of 55 random layers found a packing over 0.1 eV lower for 3 of them, by up to 0.3 eV (16%). It moved their changes of work function, which depend strongly on the packing, by about 0.14 eV (12%) on average, and by up to 1.6 eV."], "members": [{"member": "R–COOH → RCOO* + ½ H₂", "rev-vdW-DF2": 0.23, "r²SCAN+rVV10": 0.01, "optB88-vdW": 0.32, "BEEF-vdW": 0.33}, {"member": "R–PO(OH)₂ → RPO₃H* + ½ H₂", "rev-vdW-DF2": -0.24, "r²SCAN+rVV10": -0.43, "optB88-vdW": -0.17, "BEEF-vdW": -0.13}, {"member": "R–SH → RS* + ½ H₂", "rev-vdW-DF2": 1.08, "r²SCAN+rVV10": 0.95, "optB88-vdW": 1.17, "BEEF-vdW": 1.2}], "agreement": {"margin": 0.3, "all methods": {"on_each_member's_sign": {"agree": 1, "disagree": 0, "too_close_to_tell": 2}, "on_each_pair's_order": {"agree": 3, "disagree": 0}}, "r²SCAN+rVV10 against rev-vdW-DF2": {"on_each_member's_sign": {"agree": 1, "disagree": 0, "too_close_to_tell": 2}, "on_each_pair's_order": {"agree": 3, "disagree": 0}, "mean_difference": -0.18, "mean_absolute_difference_as_percent_of_the_mean_size": 34.8, "mean_absolute_difference_in_changes_between_members_as_percent_of_their_mean_size": 6.8}, "optB88-vdW against rev-vdW-DF2": {"on_each_member's_sign": {"agree": 1, "disagree": 0, "too_close_to_tell": 2}, "on_each_pair's_order": {"agree": 3, "disagree": 0}, "mean_difference": 0.0833, "mean_absolute_difference_as_percent_of_the_mean_size": 16.1, "mean_absolute_difference_in_changes_between_members_as_percent_of_their_mean_size": 1.5}, "BEEF-vdW against rev-vdW-DF2": {"on_each_member's_sign": {"agree": 1, "disagree": 0, "too_close_to_tell": 2}, "on_each_pair's_order": {"agree": 3, "disagree": 0}, "mean_difference": 0.11, "mean_absolute_difference_as_percent_of_the_mean_size": 21.3, "mean_absolute_difference_in_changes_between_members_as_percent_of_their_mean_size": 1.5}}}]}